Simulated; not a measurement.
{"formula": "La2Ta2O7F2", "space_group": "C2/m", "property": "infrared spectrum", "method": {"name": "r²SCAN, from the harmonic vibrations at Γ and the Born charges", "program": "dft", "known_error": "In our tests of r²SCAN on 200 measured infrared and Raman lines of 41 crystals, half of the frequencies were within 1.6% and nine in ten within 7%, soft ones worst, but no intensity was compared with a measurement."}, "notes": ["By symmetry, the optical modes are 12Ag + 6Bg, seen in Raman spectra alone; and 6Au + 12Bu, seen in infrared spectra alone.", "Only a few kinds of bond are examined in naming a mode's motion, so it may also stretch others.", "The lines are at their harmonic, transverse frequencies. Stability away from Γ wasn't calculated. Intensities are areas, averaged over directions and for a mole of the formula as it's written. A relative one has the largest as 100, and is null where symmetry forbids the line. Brackets give the direction of the field that is absorbed. Only the main shares of the kinetic energy are given.", "The values leave out spin–orbit coupling.", "The remaining notes are on the crystal's structure and ground state.", "In a wide-gap oxide of Ti, V, Nb, Ta, Mo or W, the gap in r²SCAN is typically 0 to 15% below the measured edge of absorption, by our tests."], "values": {"infrared_active_lines": 18, "strongest_line_cm-1": 178, "its_intensity_km_per_mol": 3723, "total_intensity_km_per_mol": 16830, "highest_polar_longitudinal_frequency_cm-1": 965, "lines": [{"frequency_cm-1": 55, "symmetry": "Bg", "relative_intensity": null, "raman_active": true, "kinetic_energy": "Ta 93%"}, {"frequency_cm-1": 91, "symmetry": "Au (∥ b)", "relative_intensity": 7, "raman_active": false, "kinetic_energy": "Ta 49%, La 42%"}, {"frequency_cm-1": 94, "symmetry": "Bu (⊥ b)", "relative_intensity": 0, "raman_active": false, "kinetic_energy": "La 49%, Ta 39%"}, {"frequency_cm-1": 113, "symmetry": "Ag", "relative_intensity": null, "raman_active": true, "kinetic_energy": "La 84%"}, {"frequency_cm-1": 115, "symmetry": "Bg", "relative_intensity": null, "raman_active": true, "kinetic_energy": "La 93%"}, {"frequency_cm-1": 138, "symmetry": "Ag", "relative_intensity": null, "raman_active": true, "kinetic_energy": "Ta 49%, La 31%, O 16%"}, {"frequency_cm-1": 153, "symmetry": "Bu (⊥ b)", "relative_intensity": 7, "raman_active": false, "kinetic_energy": "La 41%, O 26%, Ta 23%"}, {"frequency_cm-1": 178, "symmetry": "Au (∥ b)", "relative_intensity": 100, "raman_active": false, "kinetic_energy": "O 83%"}, {"frequency_cm-1": 190, "symmetry": "Ag", "relative_intensity": null, "raman_active": true, "kinetic_energy": "La 54%, Ta 18%, O 16%"}, {"frequency_cm-1": 191, "symmetry": "Bu (⊥ b)", "relative_intensity": 3, "raman_active": false, "kinetic_energy": "O 75%, F 18%"}, {"frequency_cm-1": 206, "symmetry": "Bu (⊥ b)", "relative_intensity": 9, "raman_active": false, "kinetic_energy": "F 48%, O 27%, La 23%"}, {"frequency_cm-1": 218, "symmetry": "Au (∥ b)", "relative_intensity": 2, "raman_active": false, "kinetic_energy": "F 87%"}, {"frequency_cm-1": 221, "symmetry": "Ag", "relative_intensity": null, "raman_active": true, "kinetic_energy": "F 65%, Ta 16%"}, {"frequency_cm-1": 224, "symmetry": "Bu (⊥ b)", "relative_intensity": 38, "raman_active": false, "kinetic_energy": "O 79%"}, {"frequency_cm-1": 241, "symmetry": "Ag", "relative_intensity": null, "raman_active": true, "kinetic_energy": "Ta 54%, O 23%"}, {"frequency_cm-1": 244, "symmetry": "Bu (⊥ b)", "relative_intensity": 25, "raman_active": false, "kinetic_energy": "F 70%, O 20%"}, {"frequency_cm-1": 266, "symmetry": "Au (∥ b)", "relative_intensity": 11, "raman_active": false, "kinetic_energy": "O 99%"}, {"frequency_cm-1": 268, "symmetry": "Ag", "relative_intensity": null, "raman_active": true, "kinetic_energy": "F 88%"}, {"frequency_cm-1": 280, "symmetry": "Bg", "relative_intensity": null, "raman_active": true, "kinetic_energy": "O 86%"}, {"frequency_cm-1": 288, "symmetry": "Ag", "relative_intensity": null, "raman_active": true, "kinetic_energy": "O 73%"}, {"frequency_cm-1": 288, "symmetry": "Bg", "relative_intensity": null, "raman_active": true, "kinetic_energy": "F 84%"}, {"frequency_cm-1": 308, "symmetry": "Ag", "relative_intensity": null, "raman_active": true, "kinetic_energy": "O 79%"}, {"frequency_cm-1": 319, "symmetry": "Bu (⊥ b)", "relative_intensity": 14, "raman_active": false, "kinetic_energy": "O 88%"}, {"frequency_cm-1": 322, "symmetry": "Au (∥ b)", "relative_intensity": 1, "raman_active": false, "kinetic_energy": "O 100%"}, {"frequency_cm-1": 333, "symmetry": "Bg", "relative_intensity": null, "raman_active": true, "kinetic_energy": "O 100%"}, {"frequency_cm-1": 357, "symmetry": "Ag", "relative_intensity": null, "raman_active": true, "kinetic_energy": "O 82%"}, {"frequency_cm-1": 391, "symmetry": "Bu (⊥ b)", "relative_intensity": 8, "raman_active": false, "kinetic_energy": "O 88%"}, {"frequency_cm-1": 404, "symmetry": "Bu (⊥ b)", "relative_intensity": 29, "raman_active": false, "kinetic_energy": "O 79%"}, {"frequency_cm-1": 473, "symmetry": "Ag", "relative_intensity": null, "raman_active": true, "kinetic_energy": "O 96%", "motion": "stretches Ta–O"}, {"frequency_cm-1": 508, "symmetry": "Bu (⊥ b)", "relative_intensity": 73, "raman_active": false, "kinetic_energy": "O 89%", "motion": "stretches Ta–O"}, {"frequency_cm-1": 568, "symmetry": "Bg", "relative_intensity": null, "raman_active": true, "kinetic_energy": "O 99%", "motion": "stretches Ta–O"}, {"frequency_cm-1": 588, "symmetry": "Au (∥ b)", "relative_intensity": 62, "raman_active": false, "kinetic_energy": "O 100%", "motion": "stretches Ta–O"}, {"frequency_cm-1": 620, "symmetry": "Ag", "relative_intensity": null, "raman_active": true, "kinetic_energy": "O 97%", "motion": "stretches Ta–O"}, {"frequency_cm-1": 654, "symmetry": "Bu (⊥ b)", "relative_intensity": 31, "raman_active": false, "kinetic_energy": "O 97%", "motion": "stretches Ta–O"}, {"frequency_cm-1": 715, "symmetry": "Ag", "relative_intensity": null, "raman_active": true, "kinetic_energy": "O 98%", "motion": "stretches Ta–O"}, {"frequency_cm-1": 890, "symmetry": "Bu (⊥ b)", "relative_intensity": 33, "raman_active": false, "kinetic_energy": "O 99%", "motion": "stretches Ta–O"}]}, "structure": {"cell": {"a": 15.532, "b": 3.915, "c": 6.719, "beta": 114.54}, "sites": [["La", "4i", 0.2991, 0, 0.3013], ["Ta", "4i", 0.0377, 0, 0.3073], ["O", "2a", 0, 0, 0], ["O", "4i", 0.0823, 0, 0.6634], ["O", "4i", 0.1757, 0, 0.4279], ["O", "4i", 0.4531, 0, 0.6588], ["F", "4i", 0.2884, 0, 0.9193]], "relaxed_in": "r²SCAN", "starting_structure": "a guess, made by putting other elements into another crystal's structure, and relaxing or resizing it with learned potentials"}, "ground_state": {"method": "r²SCAN", "program": "dft", "energy_above_hull_meV_per_atom": 0, "magnetic_order": "none"}, "notes_on_the_results": {"notes": ["The Born charges, as means over directions and each element's atoms, are 4.21 for La, 6.92 for Ta, −2.76 for O and −1.46 for F. A line's dipole needn't follow from the mean Born charges, since their principal values run from −6.80 to −0.77 for O and from −1.93 to −0.89 for F."]}, "run_times": {"this_property": ["r²SCAN DFPT Γ-point phonons, permittivity and Born charges with their ground state (13 atoms, 48 k-points, further k-points of its own for the field's response): 29 s on 16 vCPUs (AMD EPYC)."]}}